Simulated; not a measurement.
{"series": "Adsorption of EtOH on monoclinic HfO₂(001)", "what_changes": "how the surface is ended", "about": "These values are gathered from the members' own records, and the series may have further members that aren't given here. A pair of members is compared in the methods that have both. The methods disagree on it if two put it in opposite orders, each by more than any stated margin, and it's otherwise too close to tell if one is within that margin. Signs are counted likewise. A percentage is null where the mean size is within the margin. Agreement between methods doesn't show that they're right.", "quantities": [{"quantity": "adsorption energy, in eV", "methods_and_checks": ["Plane-wave PAW DFT, with one adsorbate in a periodic slab's cell. A learned potential proposed the poses, r²SCAN+rVV10 relaxed the best, and the other functionals took its lowest structure, which they relaxed again on metals and left as it was elsewhere, so another form may be lower in them. Each value is for the lowest structure found in which the adsorbate stays whole, counted from the clean slab and the free adsorbate, and is negative for binding. A member that reacted in every start, or in effect in its lowest structure, is missing. Reactions weren't searched for and no barrier was calculated, so a member with no remark on a lower product may be only metastable too. Members can also differ in their cell, as each one's coverage shows, and unlike surfaces in their slab's thickness and in how fully they're ended."], "members": [{"member": "bare monoclinic HfO₂(001)", "note": "0.9 per nm²; O bonded to the surface's Hf at 2.32 Å, hydrogen-bonded; counted from a metastable form of the clean slab; the search also met a lower product of a reaction, at -2.78 eV in r²SCAN+rVV10", "r²SCAN+rVV10": -1.87, "rev-vdW-DF2": -1.62, "RPBE-D3": -1.35, "HSE06-D3": -1.77, "ωB97M-V": -1.88}, {"member": "fluorinated monoclinic HfO₂(001), with 7.6 bridging F per nm²", "note": "0.9 per nm²; O bonded to the surface's Hf at 2.23 Å, hydrogen-bonded; counted from a metastable form of the clean slab; its class is unchecked against measurements", "r²SCAN+rVV10": -1.6, "rev-vdW-DF2": -1.4, "RPBE-D3": -1.26, "HSE06-D3": -1.51, "ωB97M-V": -1.61}, {"member": "aminated monoclinic HfO₂(001), with 3.8 bridging NH₂ and 3.8 bridging OH per nm²", "note": "0.9 per nm²; O bonded to the surface's Hf at 2.37 Å, hydrogen-bonded; counted from a metastable form of the clean slab; its class is unchecked against measurements", "r²SCAN+rVV10": -1.1, "rev-vdW-DF2": -0.93, "RPBE-D3": -0.81, "HSE06-D3": -1.03, "ωB97M-V": -1.11}, {"member": "hydroxylated monoclinic HfO₂(001), with 7.6 bridging OH per nm²", "note": "0.9 per nm²; O bonded to the surface's Hf at 2.35 Å, hydrogen-bonded; its class is unchecked against measurements", "r²SCAN+rVV10": -1.22, "rev-vdW-DF2": -1.04, "RPBE-D3": -0.95, "HSE06-D3": -1.13, "ωB97M-V": -1.23}], "agreement": {"margin": 0.05, "all methods": {"on_each_member's_sign": {"agree": 4, "disagree": 0}, "on_each_pair's_order": {"agree": 6, "disagree": 0}}, "rev-vdW-DF2 against r²SCAN+rVV10": {"on_each_member's_sign": {"agree": 4, "disagree": 0}, "on_each_pair's_order": {"agree": 6, "disagree": 0}, "mean_difference": 0.2, "mean_absolute_difference_as_percent_of_the_mean_size": 13.8, "mean_absolute_difference_in_changes_between_members_as_percent_of_their_mean_size": 9.7}, "RPBE-D3 against r²SCAN+rVV10": {"on_each_member's_sign": {"agree": 4, "disagree": 0}, "on_each_pair's_order": {"agree": 6, "disagree": 0}, "mean_difference": 0.355, "mean_absolute_difference_as_percent_of_the_mean_size": 24.5, "mean_absolute_difference_in_changes_between_members_as_percent_of_their_mean_size": 29.7}, "HSE06-D3 against r²SCAN+rVV10": {"on_each_member's_sign": {"agree": 4, "disagree": 0}, "on_each_pair's_order": {"agree": 6, "disagree": 0}, "mean_difference": 0.0875, "mean_absolute_difference_as_percent_of_the_mean_size": 6.0, "mean_absolute_difference_in_changes_between_members_as_percent_of_their_mean_size": 3.3}, "ωB97M-V against r²SCAN+rVV10": {"on_each_member's_sign": {"agree": 4, "disagree": 0}, "on_each_pair's_order": {"agree": 6, "disagree": 0}, "mean_difference": -0.01, "mean_absolute_difference_as_percent_of_the_mean_size": 0.7, "mean_absolute_difference_in_changes_between_members_as_percent_of_their_mean_size": 0.0}}}]}